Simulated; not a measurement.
{"series": "Adsorption of the methylaluminium chlorides on fluorinated monoclinic HfO₂(-111), with 18.3 F per nm², beyond DFT", "what_changes": "the number of Cl", "about": "These values are gathered from the members' own records, and the series may have further members that aren't given here. A pair of members is compared in the methods that have both. The methods disagree on it if two put it in opposite orders, each by more than any stated margin, and it's otherwise too close to tell if one is within that margin. Signs are counted likewise. A percentage is null where the mean size is within the margin. Agreement between methods doesn't show that they're right.", "quantities": [{"quantity": "adsorption energy, in eV", "methods_and_checks": ["Plane-wave PAW DFT, with one adsorbate in a periodic slab's cell. A learned potential proposed the poses, r²SCAN+rVV10 relaxed the best, and the other functionals took its lowest structure, which they relaxed again on metals and left as it was elsewhere, so another form may be lower in them. Each value is for the lowest structure found in which the adsorbate stays whole, counted from the clean slab and the free adsorbate, and is negative for binding. A member that reacted in every start, or in effect in its lowest structure, is missing. Reactions weren't searched for and no barrier was calculated, so a member with no remark on a lower product may be only metastable too. Members can also differ in their cell, as each one's coverage shows, and unlike surfaces in their slab's thickness and in how fully they're ended. The methods beyond DFT are single points on r²SCAN+rVV10's structures. The RPA takes the whole slab and PBEsol's orbitals, and rSE adds renormalised single excitations. A CCSD(T)-corrected value is RPA+rSE's on the slab, or failing that r²SCAN+rVV10's, plus CCSD(T)'s difference from it on a capped cluster."], "members": [{"member": "AlMe3", "note": "0.8 per nm²; C bonded to the surface's Hf at 2.31 Å, with 1 Al–C bond much stretched, with 3 Hf–F bonds of the slab opened; counted from a metastable form of the clean slab; counted from the monomer, though its vapour can be largely dimers; the search also met a lower product of a reaction, at -1.73 eV in r²SCAN+rVV10; in r²SCAN+rVV10 its class is unchecked against measurements; its own record has a doubt; in RPA+rSE its class is unchecked against measurements", "RPA+rSE": -0.85, "RPA": -0.84, "r²SCAN+rVV10": -0.94, "rev-vdW-DF2": -0.63, "RPBE-D3": -0.4, "HSE06-D3": -1.03, "ωB97M-V": -0.98}, {"member": "AlMe2Cl", "note": "0.8 per nm²; Cl bonded to the surface's Hf at 2.66 Å, with 1 Hf–F bond of the slab opened; counted from a metastable form of the clean slab; counted from the monomer, though its vapour can be largely dimers; in r²SCAN+rVV10 its class is unchecked against measurements; in RPA+rSE its class is unchecked against measurements", "RPA+rSE": -1.4, "RPA": -1.32, "r²SCAN+rVV10": -1.47, "rev-vdW-DF2": -1.16, "RPBE-D3": -0.92, "HSE06-D3": -1.58, "ωB97M-V": -1.49}, {"member": "AlCl3", "note": "0.8 per nm²; Cl bonded to the surface's Hf at 2.58 Å, with 2 Hf–O and 2 Hf–F bonds of the slab opened; counted from a metastable form of the clean slab; counted from the monomer, though its vapour can be largely dimers; in r²SCAN+rVV10 its class is unchecked against measurements; in RPA+rSE its class is unchecked against measurements", "RPA+rSE": -1.44, "RPA": -1.43, "r²SCAN+rVV10": -1.54, "rev-vdW-DF2": -1.32, "RPBE-D3": -1.22, "HSE06-D3": -1.62, "ωB97M-V": -1.67}], "agreement": {"margin": 0.05, "all methods": {"on_each_member's_sign": {"agree": 3, "disagree": 0}, "on_each_pair's_order": {"agree": 2, "disagree": 0, "too_close_to_tell": 1}}, "RPA against RPA+rSE": {"on_each_member's_sign": {"agree": 3, "disagree": 0}, "on_each_pair's_order": {"agree": 2, "disagree": 0, "too_close_to_tell": 1}, "mean_difference": 0.0333, "mean_absolute_difference_as_percent_of_the_mean_size": 2.7, "mean_absolute_difference_in_changes_between_members_as_percent_of_their_mean_size": 11.9}, "r²SCAN+rVV10 against RPA+rSE": {"on_each_member's_sign": {"agree": 3, "disagree": 0}, "on_each_pair's_order": {"agree": 2, "disagree": 0, "too_close_to_tell": 1}, "mean_difference": -0.0867, "mean_absolute_difference_as_percent_of_the_mean_size": 7.0, "mean_absolute_difference_in_changes_between_members_as_percent_of_their_mean_size": 5.1}, "rev-vdW-DF2 against RPA+rSE": {"on_each_member's_sign": {"agree": 3, "disagree": 0}, "on_each_pair's_order": {"agree": 2, "disagree": 0, "too_close_to_tell": 1}, "mean_difference": 0.193, "mean_absolute_difference_as_percent_of_the_mean_size": 15.7, "mean_absolute_difference_in_changes_between_members_as_percent_of_their_mean_size": 20.3}, "RPBE-D3 against RPA+rSE": {"on_each_member's_sign": {"agree": 3, "disagree": 0}, "on_each_pair's_order": {"agree": 2, "disagree": 0, "too_close_to_tell": 1}, "mean_difference": 0.383, "mean_absolute_difference_as_percent_of_the_mean_size": 31.2, "mean_absolute_difference_in_changes_between_members_as_percent_of_their_mean_size": 44.1}, "HSE06-D3 against RPA+rSE": {"on_each_member's_sign": {"agree": 3, "disagree": 0}, "on_each_pair's_order": {"agree": 2, "disagree": 0, "too_close_to_tell": 1}, "mean_difference": -0.18, "mean_absolute_difference_as_percent_of_the_mean_size": 14.6, "mean_absolute_difference_in_changes_between_members_as_percent_of_their_mean_size": 0.0}, "ωB97M-V against RPA+rSE": {"on_each_member's_sign": {"agree": 3, "disagree": 0}, "on_each_pair's_order": {"agree": 2, "disagree": 0, "too_close_to_tell": 1}, "mean_difference": -0.15, "mean_absolute_difference_as_percent_of_the_mean_size": 12.2, "mean_absolute_difference_in_changes_between_members_as_percent_of_their_mean_size": 23.7}}}]}